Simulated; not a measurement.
{"formula": "Np2ONS", "space_group": "P3m1", "property": "magnetic ordering temperature, exchange couplings and magnons", "method": {"name": "r²SCAN fit to collinear orders' energies, with a classical Monte Carlo", "program": "The DFT code and UppASD 6.0.2", "known_error": "Our tests had too few crystals with such spins to give its error."}, "notes": ["The couplings are from the energies of collinear orders, with the relaxed crystal held. 23 runs were made, in cells of up to 20 atoms. The k-meshes have 50 to 243 points.", "The Curie–Weiss temperature is much rougher than an ordering temperature, and can have the wrong sign where couplings compete.", "An element's sites are numbered as they come in the structure.", "The remaining notes are on the crystal's structure and ground state.", "A partly filled 5f shell has several states in r²SCAN, and a calculation can end in one that is up to 0.1 eV per atom above the lowest, with another gap and another ranking of the magnetic orders.", "The ground state's moments on neptunium are the spins alone, without the orbital moments that spin–orbit coupling brings. The real moments on neptunium, and their order, may be quite different, or they may vanish.", "r²SCAN puts the filled 5f levels of neptunium too high and the empty ones too low, so the real gap may be much wider than r²SCAN's.", "The ground state's two gaps alone don't show whether spin–orbit coupling has inverted the bands.", "With spin–orbit coupling a gap in r²SCAN is usually too narrow, unless the bands are inverted, so it needn't be nearer the real one than the gap without.", "r²SCAN can choose the wrong magnetic order, or give one to a crystal that really has none."], "structure": {"cell": {"a": 3.894, "c": 6.658}, "sites": [["Np", "1a", 0, 0, 0], ["Np", "1b", "1/3", "2/3", 0.4307], ["O", "1a", 0, 0, 0.343], ["N", "1b", "1/3", "2/3", 0.0849], ["S", "1c", "2/3", "1/3", 0.7095]], "relaxed_in": "r²SCAN", "starting_structure": "a guess, made by putting other elements into another crystal's structure, and relaxing or resizing it with learned potentials"}, "values": {"curie_temperature_K": null}, "ground_state": {"method": "r²SCAN", "program": "dft", "energy_above_hull_meV_per_atom": 0, "magnetic_order": "ferromagnetic"}, "notes_on_the_results": {"notes": ["Because of the f moments of Np, none of the figures below is given as a value.", "They are fitted to E = −Σ J e·e over pairs of unit vectors, so a positive J favours parallel spins. There are 7 couplings, out to 6.6 Å, which take in those of longer bonds. Of the couplings, 3 are too small to tell from none, and taken as none. The fit misses the energies by 5.5 meV per spin, where those energies span 110 meV per spin. So large a misfit could hide weak couplings that matter, so the results are rough. The spins are Np1 3.0 and Np2 4.0 μB, by the orders' net moments. Spin–orbit coupling is left out, and the functional describes the f moments of Np badly, so what follows may be far from the truth.", "The chief couplings in meV, each with the first atom's number of such neighbours: Np1–Np2 +22.4 (3 at 3.64 Å), +6.5 (3 at 4.41 Å), +5.4 (3 at 5.88 Å); Np2–Np2 +9.5 (6 at 3.89 Å).", "All of one atom's couplings add up to: Np1 +103, Np2 +160 meV.", "In the model this order is stable against every small turn, so no spiral, canting or other order lies lower.", "In a classical Monte Carlo (UppASD) it orders at 405 K, against 524 K in mean field. The Curie–Weiss temperature is +524 K for these classical spins.", "Magnons, by UppASD's linear spin-wave theory without anisotropy: their band is 120 meV wide, and the stiffness D of ħω = Dq² is 206 meV Å², the geometric mean of three principal values that run from 170 to 300. That is an exchange stiffness A of 6.6 pJ/m.", "With the same couplings, quantum spins that all had one S would have mean-field and Curie–Weiss temperatures (S + 1)/S times as large as these classical ones. But the model's moments differ in size, and if the real spins do too, no such factor holds."]}, "run_times": {"this_property": ["r²SCAN single point, 13 runs (spin-polarised): from 69 s (5 atoms, 243 k-points) to 4.2 min (10 atoms, 108 k-points) on 4 vCPUs (Intel Xeon), summing to 34 min.", "r²SCAN single point, 10 runs (20 atoms, spin-polarised): from 46 s to 8.1 min (both of those: 50 k-points) on 16 vCPUs, summing to 27 min.", "UppASD, classical Heisenberg Monte Carlo temperature scan with the model's ground state and spin waves (2 spins and 12 couplings per cell, supercells of some thousands of spins): 18 s on 16 vCPUs (AMD EPYC).", "Together these used 9.6 vCPU-hours."]}}